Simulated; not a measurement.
{"material": "Pca2₁ PtGeSe(010) on Fm-3m SrO(100)", "family": "junctions of semiconductors and insulators", "design": {"substrate": "SrO", "film": "PtGeSe", "fit": 1}, "method": "One abrupt interface between two stoichiometric slabs in vacuum, at 0 K, with the film strained to the substrate. Indices are on the axes of each space group's standard setting. Each crystal was relaxed beforehand in r²SCAN+rVV10 in VASP. The learned potential PET-MAD ranked its faces and endings, and with D3 chose the arrangement, and but for magnetic metals and some other magnets set the film's thinning and inner displacements and each slab's far face, which DFT holds as they are. r²SCAN+rVV10 in our DFT code (PAW, 480 eV, dipole correction) relaxed up to 6 Å on each side of the interface, and the same atoms of each slab alone, for up to three pairs of endings. The values are those of the pair with the highest work of separation less the cost of its two cuts, which is the potential's less what the bare slabs gain in DFT. Band edges are those of the unstrained bulk crystals in HSE06, plus any spin–orbit shift from r²SCAN in VASP, lined up by the atoms' potentials in each slab's middle, and followed to the interface along any field there.", "check_against_measurements": {"summary": "The valence offsets were compared with published measurements on 103 pairs, whatever face was measured, and the conduction offsets on 40, many of them derived from measured gaps. They were 0.91 and 0.93 eV off (root mean square). Half of the valence offsets were within 0.38 eV, but 19 missed by over 1 eV, and the worst by 3.9 eV. Sorted afterwards, those with a face that is said to be made neutral by a partly filled plane, or with a warning of a field, did no better than predicting no change, and those with a gap of over 6 eV were about 1.2 eV off. The work and the dipole are unchecked. About a fifth of the library was added after this comparison: most of its magnets, ordered alloys and semimetals, every crystal of over 24 atoms, and those with Pr, Nd or a noble gas.", "properties": {"valence offset": {"bar": "missed, with a mean error in a change of 0.92 eV, against a bar of 0.35 and 1.76 for predicting no change", "least_change_taken_as_resolved": "0.95 eV"}, "conduction offset": {"bar": "missed, with a mean error in a change of 0.70 eV, against a bar of 0.35 and 1.42 for predicting no change", "least_change_taken_as_resolved": "0.95 eV"}}}, "known_limit": "Our DFT code often warns that a k-mesh, which is shifted off Γ, lacks the crystal's symmetry. For 107 bulk crystals with that warning, the HSE06 gaps were within 0.1 eV of VASP's. Its effect on the slabs is untested.", "warnings": ["Nothing tests how far the two crystals would react in time, or whether this interface could be grown. Other faces, endings or oxygen contents can give very different values."], "substrate": {"formula": "SrO", "space_group": "Fm-3m", "lattice_lengths_A": [5.149, 5.149, 5.149], "face": "(100)", "cells_in_the_ending": 1, "outer_planes_before_relaxing": "SrO, SrO at 2.6 Å", "on_the_relaxed_bare_face": "each element's outermost atom lies at a depth of 0.0 Å for Sr and 0.1 Å for O", "hse06_gap_eV": 4.77, "r2scan_rvv10_gap_without_spin_orbit_coupling_eV": 3.75, "spin_orbit_coupling_included": true, "bare_ionisation_energy_eV": 4.81, "bare_electron_affinity_eV": 0.04}, "film": {"formula": "PtGeSe", "space_group": "Pca2_1", "lattice_lengths_A": [6.037, 6.093, 6.01], "face": "(010)", "cells_in_the_ending": 1, "outer_planes_before_relaxing": "Se₂, Pt₂ at 0.8 Å, Ge₂ at 1.5 Å, Ge₂ at 3.0 Å", "on_the_relaxed_bare_face": "each element's outermost atom lies at a depth of 0.0 Å for Se, 1.0 Å for Pt and 1.7 Å for Ge", "note": "The lattice lengths are the unstrained crystal's, and the bare levels the strained film's.", "hse06_gap_eV": 0.9, "r2scan_rvv10_gap_without_spin_orbit_coupling_eV": 0.67, "spin_orbit_coupling_included": true, "bare_ionisation_energy_eV": 5.87, "bare_electron_affinity_eV": 4.97}, "fit": "2 cells of PtGeSe(010) on 5 of SrO(100), with [10-1] along [01-3], in 66.3 Å² and 166 atoms; the film is strained by −4.2% and −4.7% in the plane and +3.3% along its normal", "values": {"valence_offset_eV": 0.01, "conduction_offset_eV": -3.87, "work_of_separation_J_per_m2": 0.43, "shortest_distance_across_A": 3.34, "interface_dipole_eV": 1.06, "alignment": "between types I and II, as the two valence edges are nearly level"}, "standard_errors": {}, "definitions": {"valence_offset_eV": "The film's valence edge less the substrate's.", "conduction_offset_eV": "The film's conduction edge less the substrate's.", "work_of_separation_J_per_m2": "The energy to part the interface into two relaxed slabs, with the film still strained.", "shortest_distance_across_A": "The shortest distance between an atom of the substrate and one of the film.", "interface_dipole_eV": "How far joining raises the film's levels against the substrate's, from where a common vacuum level puts them."}, "search": ["the learned potential PET-MAD, with D3's dispersion, relaxed 32 placings, and has a work of separation of 0.72 J/m² for this one", "SrO ends, before relaxing and in one cell of its face, in SrO, SrO at 2.6 Å", "PtGeSe ends, before relaxing and in one cell of its face, in Se₂, Pt₂ at 0.8 Å, Ge₂ at 1.5 Å, Ge₂ at 3.0 Å"], "other_endings": [], "bonding": "shortest distance across 3.34 Å (Se–Sr, the film's atom first); contacts within 1.17 times their covalent radii and 0.7 Å of both atoms' shortest: Se–Sr 9.1 per nm² at 3.34–3.62 Å", "structure": {"cell_A": [[3.641, 7.282, 0.0], [-7.282, 3.641, 0.0], [0.0, 0.0, 56.0]], "symbols": "Sr O Sr O Sr O Sr O Sr O Sr O Sr O Sr O Sr O Sr O Sr O Sr O Sr O Sr O Sr O Sr O Sr O Sr O Sr O Sr O Sr O Sr O Sr O Sr O Sr O Sr O Sr O Sr O Sr O Sr O Sr O Sr O Sr O Sr O Sr O Se Se Pt Pt Ge Ge Ge Ge Pt Pt Se Se Se Se Pt Pt Ge Ge Ge Ge Pt Pt Se Se Se Se Pt Pt Ge Ge Ge Ge Pt Pt Se Se Se Se Pt Pt Ge Ge Ge Ge Pt Pt Se Se Se Se Pt Pt Ge Ge Ge Ge Pt Pt Se Se Se Se Pt Pt Ge Ge Ge Ge Pt Pt Se Se Se Se Pt Pt Ge Ge Ge Ge Pt Pt Se Se Se Se Pt Pt Ge Ge Ge Ge Pt Pt Se Se", "substrate_atoms": 70, "positions_from_the_learned_potential_A": [[-3.64, 3.64, 6.9], [-1.82, 5.46, 6.97], [-1.82, 5.46, 9.45], [-3.64, 3.64, 9.45], [-3.64, 3.64, 12.03], [-1.82, 5.46, 12.03], [-1.82, 5.46, 14.61], [-3.64, 3.64, 14.61], [-3.64, 3.64, 17.18], [-1.82, 5.46, 17.18], [-1.82, 5.46, 19.77], [-3.63, 3.64, 19.72], [-3.63, 3.65, 22.38], [-1.81, 5.47, 22.18], [-3.64, 7.28, 6.9], [-1.82, 9.1, 6.97], [-1.82, 9.1, 9.45], [-3.64, 7.28, 9.45], [-3.64, 7.28, 12.03], [-1.82, 9.1, 12.03], [-1.82, 9.1, 14.61], [-3.64, 7.28, 14.61], [-3.64, 7.28, 17.18], [-1.82, 9.1, 17.18], [-1.82, 9.11, 19.78], [-3.64, 7.29, 19.73], [-3.63, 7.3, 22.4], [-1.81, 9.14, 22.21], [3.64, 7.28, 6.9], [-5.46, 5.46, 6.97], [-5.46, 5.46, 9.45], [-0.0, 0.0, 9.45], [0.0, 0.0, 12.03], [-5.46, 5.46, 12.03], [-5.46, 5.46, 14.61], [0.0, 0.0, 14.61], [0.0, 0.0, 17.18], [-5.46, 5.46, 17.18], [-5.46, 5.47, 19.79], [0.0, 0.0, 19.73], [0.0, 0.0, 22.41], [-5.42, 5.48, 22.21], [-0.0, 3.64, 6.9], [1.82, 5.46, 6.97], [1.82, 5.46, 9.45], [-0.0, 3.64, 9.45], [-0.0, 3.64, 12.03], [1.82, 5.46, 12.03], [1.82, 5.46, 14.61], [-0.0, 3.64, 14.61], [-0.0, 3.64, 17.18], [1.82, 5.46, 17.18], [1.82, 5.46, 19.78], [0.0, 3.63, 19.72], [-0.01, 3.63, 22.41], [1.79, 5.45, 22.2], [-0.0, 7.28, 6.9], [-1.82, 1.82, 6.97], [-1.82, 1.82, 9.45], [-0.0, 7.28, 9.45], [-0.0, 7.28, 12.03], [-1.82, 1.82, 12.03], [-1.82, 1.82, 14.61], [-0.0, 7.28, 14.61], [-0.0, 7.28, 17.18], [-1.82, 1.82, 17.18], [-1.82, 1.82, 19.78], [-0.0, 7.29, 19.72], [-0.01, 7.28, 22.38], [-1.82, 1.8, 22.21], [1.21, 8.02, 49.1], [-4.96, 2.93, 49.1], [2.45, 6.08, 48.1], [-1.15, 7.92, 48.1], [-3.5, 7.81, 47.46], [-1.06, 5.58, 47.46], [1.65, 6.48, 45.89], [-0.75, 8.73, 45.89], [-2.09, 1.48, 45.16], [-5.68, 3.32, 45.16], [-3.98, 9.28, 44.33], [-1.56, 7.05, 44.33], [1.18, 7.96, 42.69], [-4.89, 2.89, 42.7], [2.52, 6.03, 41.87], [-1.18, 7.82, 41.88], [-3.47, 7.78, 41.11], [-1.08, 5.54, 41.11], [1.65, 6.45, 39.63], [-0.74, 8.69, 39.64], [-2.09, 1.45, 38.87], [-5.67, 3.3, 38.87], [-3.99, 9.27, 38.04], [-1.55, 7.05, 38.05], [1.18, 7.96, 36.4], [-4.89, 2.89, 36.4], [2.52, 6.03, 35.58], [-1.18, 7.82, 35.58], [-3.47, 7.78, 34.81], [-1.08, 5.54, 34.82], [1.65, 6.45, 33.33], [-0.74, 8.69, 33.34], [-2.09, 1.45, 32.57], [-5.67, 3.3, 32.58], [-3.99, 9.27, 31.75], [-1.55, 7.05, 31.76], [1.17, 7.96, 30.11], [-4.89, 2.91, 30.12], [2.51, 6.04, 29.28], [-1.17, 7.85, 29.29], [-3.47, 7.81, 28.57], [-1.08, 5.57, 28.57], [1.66, 6.49, 26.99], [-0.76, 8.72, 26.99], [-2.06, 1.53, 26.35], [-5.73, 3.34, 26.35], [-4.03, 9.29, 25.36], [-1.5, 7.08, 25.35], [-4.25, 6.2, 49.1], [0.5, 4.75, 49.1], [-3.01, 4.26, 48.1], [0.67, 2.46, 48.1], [-1.68, 2.34, 47.46], [-6.53, 3.76, 47.46], [-3.82, 4.66, 45.89], [1.07, 3.26, 45.89], [-3.91, 6.94, 45.16], [-0.22, 5.14, 45.16], [-2.16, 3.82, 44.33], [0.26, 1.59, 44.33], [-4.28, 6.14, 42.69], [0.57, 4.71, 42.7], [-2.94, 4.21, 41.87], [0.64, 2.36, 41.88], [-1.65, 2.32, 41.11], [-6.54, 3.72, 41.11], [-3.81, 4.63, 39.63], [1.08, 3.23, 39.64], [-3.91, 6.91, 38.87], [-0.21, 5.12, 38.87], [-2.17, 3.81, 38.04], [0.28, 1.58, 38.05], [-4.28, 6.14, 36.4], [0.57, 4.71, 36.4], [-2.94, 4.21, 35.58], [0.64, 2.36, 35.58], [-1.65, 2.32, 34.81], [-6.54, 3.72, 34.82], [-3.81, 4.63, 33.33], [1.08, 3.23, 33.34], [-3.91, 6.91, 32.57], [-0.21, 5.12, 32.58], [-2.17, 3.81, 31.75], [0.28, 1.58, 31.76], [-4.29, 6.14, 30.12], [0.57, 4.73, 30.12], [-2.95, 4.23, 29.29], [0.65, 2.39, 29.29], [-1.65, 2.35, 28.56], [-6.55, 3.75, 28.57], [-3.81, 4.67, 27.0], [1.08, 3.26, 27.01], [-3.87, 6.99, 26.34], [-0.26, 5.15, 26.34], [-2.23, 3.82, 25.37], [0.3, 1.65, 25.37]], "relaxed_positions_A": [[-3.64, 3.64, 6.9], [-1.82, 5.46, 6.97], [-1.82, 5.46, 9.45], [-3.64, 3.64, 9.45], [-3.64, 3.64, 12.03], [-1.82, 5.46, 12.03], [-1.82, 5.46, 14.61], [-3.64, 3.64, 14.61], [-3.64, 3.64, 17.18], [-1.82, 5.46, 17.18], [-1.82, 5.46, 19.75], [-3.64, 3.64, 19.77], [-3.64, 3.65, 22.32], [-1.82, 5.47, 22.21], [-3.64, 7.28, 6.9], [-1.82, 9.1, 6.97], [-1.82, 9.1, 9.45], [-3.64, 7.28, 9.45], [-3.64, 7.28, 12.03], [-1.82, 9.1, 12.03], [-1.82, 9.1, 14.61], [-3.64, 7.28, 14.61], [-3.64, 7.28, 17.18], [-1.82, 9.1, 17.18], [-1.82, 9.1, 19.75], [-3.64, 7.29, 19.78], [-3.64, 7.29, 22.33], [-1.83, 9.13, 22.23], [3.64, 7.28, 6.9], [-5.46, 5.46, 6.97], [-5.46, 5.46, 9.45], [-0.0, 0.0, 9.45], [0.0, 0.0, 12.03], [-5.46, 5.46, 12.03], [-5.46, 5.46, 14.61], [0.0, 0.0, 14.61], [0.0, 0.0, 17.18], [-5.46, 5.46, 17.18], [-5.46, 5.46, 19.75], [-0.0, 0.0, 19.78], [-0.0, 0.0, 22.32], [-5.43, 5.48, 22.22], [-0.0, 3.64, 6.9], [1.82, 5.46, 6.97], [1.82, 5.46, 9.45], [-0.0, 3.64, 9.45], [0.0, 3.64, 12.03], [1.82, 5.46, 12.03], [1.82, 5.46, 14.61], [0.0, 3.64, 14.61], [0.0, 3.64, 17.18], [1.82, 5.46, 17.18], [1.81, 5.46, 19.75], [-0.0, 3.63, 19.78], [-0.0, 3.64, 22.34], [1.78, 5.45, 22.22], [-0.0, 7.28, 6.9], [-1.82, 1.82, 6.97], [-1.82, 1.82, 9.45], [-0.0, 7.28, 9.45], [0.0, 7.28, 12.03], [-1.82, 1.82, 12.03], [-1.82, 1.82, 14.61], [0.0, 7.28, 14.61], [0.0, 7.28, 17.18], [-1.82, 1.82, 17.18], [-1.82, 1.82, 19.75], [-0.0, 7.29, 19.77], [-0.01, 7.28, 22.32], [-1.83, 1.8, 22.24], [1.21, 8.03, 49.08], [-4.96, 2.94, 49.08], [2.45, 6.1, 48.08], [-1.14, 7.93, 48.08], [-3.49, 7.82, 47.44], [-1.06, 5.6, 47.44], [1.65, 6.5, 45.87], [-0.74, 8.74, 45.87], [-2.08, 1.49, 45.14], [-5.67, 3.33, 45.14], [-3.97, 9.29, 44.31], [-1.56, 7.06, 44.31], [1.19, 7.97, 42.67], [-4.89, 2.91, 42.68], [2.53, 6.04, 41.85], [-1.17, 7.84, 41.86], [-3.46, 7.8, 41.09], [-1.07, 5.55, 41.09], [1.66, 6.46, 39.61], [-0.73, 8.71, 39.62], [-2.08, 1.47, 38.85], [-5.66, 3.31, 38.85], [-3.98, 9.28, 38.02], [-1.54, 7.06, 38.03], [1.19, 7.97, 36.38], [-4.89, 2.91, 36.38], [2.53, 6.04, 35.56], [-1.17, 7.84, 35.56], [-3.46, 7.8, 34.8], [-1.07, 5.55, 34.8], [1.66, 6.46, 33.31], [-0.73, 8.71, 33.32], [-2.08, 1.47, 32.55], [-5.66, 3.31, 32.56], [-3.98, 9.28, 31.73], [-1.54, 7.06, 31.74], [1.18, 7.97, 30.1], [-4.89, 2.91, 30.1], [2.52, 6.05, 29.26], [-1.17, 7.86, 29.26], [-3.46, 7.82, 28.55], [-1.09, 5.58, 28.55], [1.69, 6.48, 26.96], [-0.76, 8.7, 26.97], [-2.05, 1.53, 26.33], [-5.72, 3.33, 26.34], [-4.03, 9.26, 25.32], [-1.48, 7.07, 25.32], [-4.25, 6.21, 49.08], [0.5, 4.76, 49.08], [-3.01, 4.28, 48.08], [0.68, 2.47, 48.08], [-1.67, 2.36, 47.44], [-6.52, 3.78, 47.44], [-3.81, 4.68, 45.87], [1.08, 3.28, 45.87], [-3.9, 6.95, 45.14], [-0.21, 5.15, 45.14], [-2.15, 3.83, 44.31], [0.26, 1.6, 44.31], [-4.27, 6.15, 42.67], [0.57, 4.73, 42.68], [-2.93, 4.22, 41.85], [0.65, 2.37, 41.86], [-1.64, 2.34, 41.09], [-6.53, 3.73, 41.09], [-3.8, 4.64, 39.61], [1.09, 3.25, 39.62], [-3.9, 6.93, 38.85], [-0.2, 5.13, 38.85], [-2.16, 3.82, 38.02], [0.28, 1.6, 38.03], [-4.27, 6.15, 36.38], [0.57, 4.73, 36.38], [-2.93, 4.22, 35.56], [0.65, 2.37, 35.56], [-1.64, 2.34, 34.8], [-6.53, 3.73, 34.8], [-3.8, 4.64, 33.31], [1.09, 3.25, 33.32], [-3.9, 6.93, 32.55], [-0.2, 5.13, 32.56], [-2.16, 3.82, 31.73], [0.28, 1.6, 31.74], [-4.28, 6.15, 30.1], [0.57, 4.73, 30.1], [-2.94, 4.23, 29.26], [0.66, 2.39, 29.26], [-1.64, 2.36, 28.54], [-6.55, 3.76, 28.54], [-3.78, 4.66, 26.98], [1.07, 3.24, 26.98], [-3.86, 6.98, 26.34], [-0.25, 5.15, 26.33], [-2.21, 3.8, 25.33], [0.32, 1.62, 25.33]], "largest_force_eV_per_A": 0.018}, "run_times": ["structure search with the learned potential PET-MAD and D3 (166 atoms): 217 s on 16 vCPUs (AMD EPYC).", "r²SCAN+rVV10 potentials and edges of a bulk crystal in our DFT code, 2 runs (2 to 12 atoms): 6 to 9 s each on 16 vCPUs (AMD EPYC, Intel Xeon).", "HSE06 band edges of a bulk crystal in our DFT code, 2 runs (2 to 12 atoms): 6 to 22 s each on 16 vCPUs (AMD EPYC, Intel Xeon).", "r²SCAN+rVV10 relaxation of a slab in our DFT code, 3 runs (70 to 166 atoms): 30 to 1,033 s each on 16 vCPUs (AMD EPYC).", "r²SCAN+rVV10 single point of a slab in our DFT code (166 atoms): 576 s on 60 vCPUs (AMD EPYC).", "r²SCAN+rVV10 single point of a slab in our DFT code, 2 runs (70 to 96 atoms): 36 to 200 s each on 16 vCPUs (AMD EPYC)."]}